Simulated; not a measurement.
{"series": "Diffusion of Nb in place of Si, with one Si vacancy, along grain boundaries of NiSi2 (fluorite)", "what_changes": "the boundary", "about": "These values are gathered from the members' own records, and the series may have further members that aren't given here. A pair of members is compared in the methods that have both. The methods disagree on it if two put it in opposite orders, each by more than any stated margin, and it's otherwise too close to tell if one is within that margin. Signs are counted likewise. A percentage is null where the mean size is within the margin. Agreement between methods doesn't show that they're right.", "quantities": [{"quantity": "migration barrier in the easiest direction, in eV", "methods_and_checks": ["r²SCAN forms and saddles in the DFT code, from a learned potential's search, with the other methods as single points on those structures, scaled to their own lattices. They're at 0 K, with one defect in a small periodic cell. Each migration barrier counts from the lowest state in its own cell, so a boundary that binds the mover can have a higher one than the crystal and still carry more. A migration barrier leaves out the cost of forming the defect. Antisites weren't sought beside a guest, while one of the host's own defects stands for any small group that was found with that atom less or more. Too few measurements could be compared to pass or fail our migration barriers in conducting compounds. The mean error of r²SCAN was 1.56 eV for 3 loosely measured activation energies of guests in films of TiN (205% of their size, with all of ours too high). Such measurements disagree widely, and a film may have open gaps between its grains. "], "members": [{"member": "Σ11 (113)[1-10] symmetric tilt boundary", "r²SCAN": 2.41, "PBEsol": 2.16, "RPBE": 1.99}, {"member": "Σ5 (310)[001] symmetric tilt boundary", "note": "At the boundary a lone Si vacancy's lowest form has antisites in r²SCAN. Those weren't sought systematically beside the guest, so the pair may be only metastable, and its values don't compare with that vacancy's.", "r²SCAN": 1.99, "PBEsol": 1.76, "RPBE": 1.98}, {"member": "Σ5 (210)[001] symmetric tilt boundary", "r²SCAN": 2.13, "PBEsol": 1.97, "RPBE": 1.79}], "agreement": {"margin": 0.05, "all methods": {"on_each_member's_sign": {"agree": 3, "disagree": 0}, "on_each_pair's_order": {"agree": 1, "disagree": 1, "too_close_to_tell": 1}}, "PBEsol against r²SCAN": {"on_each_member's_sign": {"agree": 3, "disagree": 0}, "on_each_pair's_order": {"agree": 3, "disagree": 0}, "mean_difference": -0.213, "mean_absolute_difference_as_percent_of_the_mean_size": 9.8, "mean_absolute_difference_in_changes_between_members_as_percent_of_their_mean_size": 21.4}, "RPBE against r²SCAN": {"on_each_member's_sign": {"agree": 3, "disagree": 0}, "on_each_pair's_order": {"agree": 1, "disagree": 1, "too_close_to_tell": 1}, "mean_difference": -0.257, "mean_absolute_difference_as_percent_of_the_mean_size": 11.8, "mean_absolute_difference_in_changes_between_members_as_percent_of_their_mean_size": 97.6}}}, {"quantity": "segregation energy of the lowest state, in eV (negative where it's bound)", "methods_and_checks": ["r²SCAN forms and saddles in the DFT code, from a learned potential's search, with the other methods as single points on those structures, scaled to their own lattices. They're at 0 K, with one defect in a small periodic cell. Each migration barrier counts from the lowest state in its own cell, so a boundary that binds the mover can have a higher one than the crystal and still carry more. A migration barrier leaves out the cost of forming the defect. Antisites weren't sought beside a guest, while one of the host's own defects stands for any small group that was found with that atom less or more. Too few measurements could be compared to pass or fail our migration barriers in conducting compounds. The mean error of r²SCAN was 1.56 eV for 3 loosely measured activation energies of guests in films of TiN (205% of their size, with all of ours too high). Such measurements disagree widely, and a film may have open gaps between its grains. "], "members": [{"member": "Σ11 (113)[1-10] symmetric tilt boundary", "r²SCAN": -1.57, "PBEsol": -1.56, "RPBE": -1.31}, {"member": "Σ5 (310)[001] symmetric tilt boundary", "note": "At the boundary a lone Si vacancy's lowest form has antisites in r²SCAN. Those weren't sought systematically beside the guest, so the pair may be only metastable, and its values don't compare with that vacancy's."}, {"member": "Σ5 (210)[001] symmetric tilt boundary", "r²SCAN": -1.03, "PBEsol": -1.18, "RPBE": -1.02}]}, {"quantity": "migration barrier in the easiest direction less the perfect crystal's, in eV", "methods_and_checks": ["r²SCAN forms and saddles in the DFT code, from a learned potential's search, with the other methods as single points on those structures, scaled to their own lattices. They're at 0 K, with one defect in a small periodic cell. Each migration barrier counts from the lowest state in its own cell, so a boundary that binds the mover can have a higher one than the crystal and still carry more. A migration barrier leaves out the cost of forming the defect. Antisites weren't sought beside a guest, while one of the host's own defects stands for any small group that was found with that atom less or more. Too few measurements could be compared to pass or fail our migration barriers in conducting compounds. The mean error of r²SCAN was 1.56 eV for 3 loosely measured activation energies of guests in films of TiN (205% of their size, with all of ours too high). Such measurements disagree widely, and a film may have open gaps between its grains. "], "members": [{"member": "Σ11 (113)[1-10] symmetric tilt boundary", "r²SCAN": 0.66, "PBEsol": 0.61, "RPBE": 0.36}, {"member": "Σ5 (310)[001] symmetric tilt boundary", "note": "At the boundary a lone Si vacancy's lowest form has antisites in r²SCAN. Those weren't sought systematically beside the guest, so the pair may be only metastable, and its values don't compare with that vacancy's.", "r²SCAN": 0.23, "PBEsol": 0.21, "RPBE": 0.35}, {"member": "Σ5 (210)[001] symmetric tilt boundary", "r²SCAN": 0.38, "PBEsol": 0.42, "RPBE": 0.16}], "agreement": {"margin": 0.05, "all methods": {"on_each_member's_sign": {"agree": 3, "disagree": 0}, "on_each_pair's_order": {"agree": 1, "disagree": 1, "too_close_to_tell": 1}}, "PBEsol against r²SCAN": {"on_each_member's_sign": {"agree": 3, "disagree": 0}, "on_each_pair's_order": {"agree": 3, "disagree": 0}, "mean_difference": -0.01, "mean_absolute_difference_as_percent_of_the_mean_size": 8.7, "mean_absolute_difference_in_changes_between_members_as_percent_of_their_mean_size": 20.9}, "RPBE against r²SCAN": {"on_each_member's_sign": {"agree": 3, "disagree": 0}, "on_each_pair's_order": {"agree": 1, "disagree": 1, "too_close_to_tell": 1}, "mean_difference": -0.133, "mean_absolute_difference_as_percent_of_the_mean_size": 50.4, "mean_absolute_difference_in_changes_between_members_as_percent_of_their_mean_size": 97.7}}}, {"quantity": "activation energy of that mover's dilute flux in the easiest direction less the perfect crystal's, in eV (with the segregation energy counted)", "methods_and_checks": ["r²SCAN forms and saddles in the DFT code, from a learned potential's search, with the other methods as single points on those structures, scaled to their own lattices. They're at 0 K, with one defect in a small periodic cell. Each migration barrier counts from the lowest state in its own cell, so a boundary that binds the mover can have a higher one than the crystal and still carry more. A migration barrier leaves out the cost of forming the defect. Antisites weren't sought beside a guest, while one of the host's own defects stands for any small group that was found with that atom less or more. Too few measurements could be compared to pass or fail our migration barriers in conducting compounds. The mean error of r²SCAN was 1.56 eV for 3 loosely measured activation energies of guests in films of TiN (205% of their size, with all of ours too high). Such measurements disagree widely, and a film may have open gaps between its grains. "], "members": [{"member": "Σ11 (113)[1-10] symmetric tilt boundary", "r²SCAN": -0.91, "PBEsol": -0.95, "RPBE": -0.96}, {"member": "Σ5 (310)[001] symmetric tilt boundary", "note": "At the boundary a lone Si vacancy's lowest form has antisites in r²SCAN. Those weren't sought systematically beside the guest, so the pair may be only metastable, and its values don't compare with that vacancy's."}, {"member": "Σ5 (210)[001] symmetric tilt boundary", "r²SCAN": -0.65, "PBEsol": -0.75, "RPBE": -0.86}]}]}